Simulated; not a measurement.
{"formula": "Fr3AgF6", "space_group": "C2/m", "property": "Bader charges", "method": {"name": "r²SCAN, with Bader's analysis of the density", "program": "our DFT code", "known_error": "In our tests on over 100 crystals, our DFT code's and VASP's mean charges of an element differed by 0.01 e in the median, and by about 0.3 e at most, in perchlorates, where our DFT code's match a calculation with all the electrons."}, "notes": ["A Bader charge is not an oxidation state: in a salt it's usually smaller, and in an alloy it also counts how the atoms share the space.", "Our own script averages the atoms' charges, and gives any maximum of the density on a bond between two like atoms of a non-metal or metalloid to those atoms.", "The values leave out spin–orbit coupling.", "The remaining notes are on the crystal's structure and ground state.", "Nearly all the compounds of Fr from which the hull is built are copies of like elements' compounds, so a missing competing phase is likelier than usual.", "r²SCAN can choose the wrong magnetic order, or give one to a crystal that really has none."], "caution": "The crystal's structure or ground state is in some doubt; see the notes after the results.", "structure": {"cell": {"a": 11.746, "b": 6.731, "c": 7.115, "beta": 123.66}, "sites": [["Fr", "2a", 0, 0, 0], ["Fr", "4i", 0.241, 0, 0.7347], ["Ag", "2d", 0, 0.5, 0.5], ["F", "4i", 0.2963, 0, 0.2248], ["F", "8j", 0.0446, 0.2812, 0.3426]], "relaxed_in": "r²SCAN", "starting_structure": "a guess, made by putting other elements into another crystal's structure, with its cell estimated from like compounds, by learned potentials and a fit to DFT's volumes"}, "values": {"mean_charges_e": {"Fr": 0.94, "Ag": 1.55, "F": -0.73}, "mean_basin_volumes_Å3": {"Fr": 40.0, "Ag": 12.5, "F": 16.9}}, "ground_state": {"method": "r²SCAN", "program": "our DFT code", "energy_above_hull_meV_per_atom": 0, "magnetic_order": "antiferromagnetic"}, "notes_on_the_results": {"notes": ["The remaining notes are on the crystal's structure and ground state.", "The crystal's relaxation began in space group P2_1/c with 20 atoms in the primitive cell, and ended within 0.03 Å of the higher symmetry of space group C2/m.", "Without a U, the gap in r²SCAN of a compound with moments on an open d shell can be several times too narrow."]}, "run_times": {"this_property": ["Our DFT code, r²SCAN single point with Bader charges (40 atoms, 48 k-points, spin-polarised): 2.7 min on 16 vCPUs (Intel Xeon)."]}}